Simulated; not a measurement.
{"material": "P-42₁m AgYTe₂(101) on P-3m1 La₂O₂Se(0001)", "family": "junctions of semiconductors and insulators", "design": {"substrate": "La2O2Se", "film": "AgYTe2", "fit": 1}, "method": "One abrupt interface between two stoichiometric slabs in vacuum, at 0 K, with the film strained to the substrate. Indices are on the axes of each space group's standard setting. Each crystal was relaxed beforehand in r²SCAN+rVV10 in VASP. The learned potential PET-MAD ranked its faces and endings, and with D3 chose the arrangement, and but for magnetic metals and some other magnets set the film's thinning and inner displacements and each slab's far face, which DFT holds as they are. r²SCAN+rVV10 in our DFT code (PAW, 480 eV, dipole correction) relaxed up to 6 Å on each side of the interface, and the same atoms of each slab alone, for up to three pairs of endings. The values are those of the pair with the highest work of separation less the cost of its two cuts, which is the potential's less what the bare slabs gain in DFT. Band edges are those of the unstrained bulk crystals in HSE06, plus any spin–orbit shift from r²SCAN in VASP, lined up by the atoms' potentials in each slab's middle, and followed to the interface along any field there.", "check_against_measurements": {"summary": "The valence offsets were compared with published measurements on 103 pairs, whatever face was measured, and the conduction offsets on 40, many of them derived from measured gaps. They were 0.91 and 0.93 eV off (root mean square). Half of the valence offsets were within 0.38 eV, but 19 missed by over 1 eV, and the worst by 3.9 eV. Sorted afterwards, those with a face that is said to be made neutral by a partly filled plane, or with a warning of a field, did no better than predicting no change, and those with a gap of over 6 eV were about 1.2 eV off. The work and the dipole are unchecked. About a fifth of the library was added after this comparison: most of its magnets, ordered alloys and semimetals, every crystal of over 24 atoms, and those with Pr, Nd or a noble gas.", "properties": {"valence offset": {"bar": "missed, with a mean error in a change of 0.92 eV, against a bar of 0.35 and 1.76 for predicting no change", "least_change_taken_as_resolved": "0.95 eV"}, "conduction offset": {"bar": "missed, with a mean error in a change of 0.70 eV, against a bar of 0.35 and 1.42 for predicting no change", "least_change_taken_as_resolved": "0.95 eV"}}}, "warnings": ["Nothing tests how far the two crystals would react in time, or whether this interface could be grown. Other faces, endings or oxygen contents can give very different values."], "caution": "Some of these results are doubtful; see the notes after them.", "substrate": {"formula": "La2O2Se", "space_group": "P-3m1", "lattice_lengths_A": [4.074, 4.074, 7.153], "face": "(0001)", "cells_in_the_ending": 1, "outer_planes_before_relaxing": "O, La at 0.6 Å, Se at 2.7 Å", "on_the_relaxed_bare_face": "each element's outermost atom lies at a depth of 0.0 Å for O, 0.6 Å for La and 2.6 Å for Se", "hse06_gap_eV": 3.26, "r2scan_rvv10_gap_without_spin_orbit_coupling_eV": 2.71, "spin_orbit_coupling_included": true, "bare_ionisation_energy_eV": 4.81, "bare_electron_affinity_eV": 1.55}, "film": {"formula": "AgYTe2", "space_group": "P-42_1m", "lattice_lengths_A": [7.124, 7.124, 4.634], "face": "(101)", "cells_in_the_ending": 1, "outer_planes_before_relaxing": "Te₂, Ag at 0.3 Å, Y at 1.1 Å, Y at 1.5 Å", "on_the_relaxed_bare_face": "each element's outermost atom lies at a depth of 0.0 Å for Te, 0.9 Å for Ag and 1.3 Å for Y", "note": "The lattice lengths are the unstrained crystal's, and the bare levels the strained film's.", "hse06_gap_eV": 1.44, "r2scan_rvv10_gap_without_spin_orbit_coupling_eV": 1.08, "spin_orbit_coupling_included": true, "bare_ionisation_energy_eV": 5.48, "bare_electron_affinity_eV": 4.05}, "fit": "1 cell of AgYTe₂(101) on 4 of La₂O₂Se(0001), with [010] along [1-100], in 57.5 Å² and 108 atoms; the film is strained by −0.9% and −4.1% in the plane and +2.2% along its normal", "values": {"valence_offset_eV": 0.43, "conduction_offset_eV": -1.39, "work_of_separation_J_per_m2": 0.82, "shortest_distance_across_A": 2.05, "interface_dipole_eV": 1.11, "alignment": "straddling (type I), with the lower conduction edge in AgYTe₂ and the higher valence edge in AgYTe₂"}, "standard_errors": {}, "definitions": {"valence_offset_eV": "The film's valence edge less the substrate's.", "conduction_offset_eV": "The film's conduction edge less the substrate's.", "work_of_separation_J_per_m2": "The energy to part the interface into two relaxed slabs, with the film still strained.", "shortest_distance_across_A": "The shortest distance between an atom of the substrate and one of the film.", "interface_dipole_eV": "How far joining raises the film's levels against the substrate's, from where a common vacuum level puts them."}, "search": ["the learned potential PET-MAD, with D3's dispersion, relaxed 32 placings, and has a work of separation of 0.87 J/m² for this one", "La₂O₂Se ends, before relaxing and in one cell of its face, in O, La at 0.6 Å, Se at 2.7 Å", "AgYTe₂ ends, before relaxing and in one cell of its face, in Te₂, Ag at 0.3 Å, Y at 1.1 Å, Y at 1.5 Å"], "other_endings": [], "bonding": "shortest distance across 2.05 Å (Y–O, the film's atom first); contacts within 1.17 times their covalent radii and 0.7 Å of both atoms' shortest: Y–O 1.7 per nm² at 2.05 Å, Te–La 8.7 per nm² at 3.34–3.69 Å, Ag–La 1.7 per nm² at 3.73 Å", "structure": {"cell_A": [[0.0, 7.056, 0.0], [-8.148, 0.0, 0.0], [0.0, 0.0, 57.6]], "symbols": "O La Se La O O La Se La O O La Se La O O La Se La O O La Se La O O La Se La O O La Se La O O La Se La O O La Se La O O La Se La O O La Se La O O La Se La O Te Te Ag Y Y Ag Te Te Te Te Ag Y Y Ag Te Te Te Te Ag Y Y Ag Te Te Te Te Ag Y Y Ag Te Te Te Te Ag Y Y Ag Te Te Te Te Ag Y Y Ag Te Te", "substrate_atoms": 60, "positions_from_the_learned_potential_A": [[-4.08, 2.35, 6.79], [-2.04, 1.18, 7.33], [-4.07, 0.0, 9.41], [-4.07, 2.35, 11.48], [-2.04, 1.18, 12.11], [-4.07, 2.35, 13.88], [-2.04, 1.18, 14.51], [-4.07, 0.0, 16.57], [-4.07, 2.35, 18.64], [-2.04, 1.18, 19.27], [-4.07, 2.35, 21.04], [-2.04, 1.17, 21.67], [-3.96, 7.04, 23.8], [-4.2, 2.47, 25.72], [-2.01, 2.97, 27.1], [-6.11, 5.88, 6.79], [-4.08, 4.7, 7.33], [-6.11, 3.53, 9.41], [-6.11, 5.88, 11.48], [-4.07, 4.7, 12.11], [-6.11, 5.88, 13.88], [-4.07, 4.7, 14.51], [-6.11, 3.53, 16.57], [-6.11, 5.88, 18.64], [-4.07, 4.7, 19.27], [-6.11, 5.88, 21.04], [-4.07, 4.72, 21.66], [-6.12, 3.57, 23.62], [-6.12, 5.98, 25.74], [-4.26, 4.66, 26.33], [-0.0, 2.35, 6.79], [-6.11, 1.18, 7.33], [-0.0, 0.0, 9.41], [-0.0, 2.35, 11.48], [-6.11, 1.18, 12.11], [-0.0, 2.35, 13.88], [-6.11, 1.18, 14.51], [0.0, 0.0, 16.57], [-0.0, 2.35, 18.64], [-6.11, 1.18, 19.27], [-0.0, 2.35, 21.04], [-6.11, 1.17, 21.68], [-0.12, 7.02, 23.78], [-8.07, 2.39, 25.73], [-6.13, 1.35, 26.1], [-2.04, 5.88, 6.79], [-0.0, 4.7, 7.33], [-2.04, 3.53, 9.41], [-2.04, 5.88, 11.48], [-0.0, 4.7, 12.11], [-2.04, 5.88, 13.88], [-0.0, 4.7, 14.51], [-2.04, 3.53, 16.57], [-2.04, 5.88, 18.64], [-0.0, 4.7, 19.27], [-2.04, 5.88, 21.04], [-0.01, 4.71, 21.66], [-2.05, 3.5, 23.7], [-2.0, 5.33, 26.09], [-7.95, 4.59, 26.19], [-7.49, 4.38, 50.81], [-3.55, 3.41, 50.72], [-1.14, 2.42, 49.91], [-1.82, 5.48, 49.5], [-5.96, 2.38, 49.21], [-6.51, 5.57, 48.46], [-4.16, 0.05, 48.37], [-0.19, 0.64, 48.1], [-1.81, 4.18, 46.79], [-6.12, 3.53, 46.47], [-3.69, 2.05, 46.41], [-4.2, 5.61, 45.67], [-0.38, 2.08, 45.27], [-0.89, 5.6, 44.5], [-6.6, 7.04, 44.39], [-2.77, 0.67, 44.11], [-4.24, 4.19, 42.87], [-0.4, 3.52, 42.58], [-6.11, 2.07, 42.48], [-6.62, 5.61, 41.7], [-2.8, 2.08, 41.31], [-3.31, 5.6, 40.53], [-0.87, 7.04, 40.43], [-5.19, 0.67, 40.14], [-6.66, 4.19, 38.9], [-2.82, 3.52, 38.61], [-0.39, 2.07, 38.51], [-0.89, 5.61, 37.73], [-5.23, 2.08, 37.34], [-5.74, 5.6, 36.56], [-3.3, 7.04, 36.46], [-7.61, 0.67, 36.17], [-0.94, 4.19, 34.93], [-5.25, 3.52, 34.64], [-2.81, 2.07, 34.54], [-3.32, 5.61, 33.77], [-7.7, 2.1, 33.39], [-0.09, 5.59, 32.6], [-5.77, 7.04, 32.63], [-1.92, 0.69, 32.19], [-3.52, 4.03, 31.03], [-7.75, 3.51, 30.63], [-5.42, 1.96, 30.6], [-5.86, 5.69, 30.04], [-1.94, 2.31, 29.04], [-2.32, 6.09, 29.7], [-0.07, 7.02, 28.41], [-4.31, 0.53, 28.41]], "relaxed_positions_A": [[-4.08, 2.35, 6.79], [-2.04, 1.18, 7.33], [-4.07, 0.0, 9.41], [-4.07, 2.35, 11.48], [-2.04, 1.18, 12.11], [-4.07, 2.35, 13.88], [-2.04, 1.18, 14.51], [-4.07, 0.0, 16.57], [-4.07, 2.35, 18.64], [-2.04, 1.18, 19.27], [-4.07, 2.35, 21.04], [-2.04, 1.17, 21.67], [-3.96, 7.03, 23.82], [-4.19, 2.46, 25.71], [-2.01, 2.94, 27.08], [-6.11, 5.88, 6.79], [-4.08, 4.7, 7.33], [-6.11, 3.53, 9.41], [-6.11, 5.88, 11.48], [-4.07, 4.7, 12.11], [-6.11, 5.88, 13.88], [-4.07, 4.7, 14.51], [-6.11, 3.53, 16.57], [-6.11, 5.88, 18.64], [-4.07, 4.7, 19.27], [-6.11, 5.88, 21.04], [-4.07, 4.71, 21.66], [-6.11, 3.58, 23.63], [-6.12, 5.97, 25.73], [-4.26, 4.67, 26.34], [-0.0, 2.35, 6.79], [-6.11, 1.18, 7.33], [-0.0, 0.0, 9.41], [0.0, 2.35, 11.48], [-6.11, 1.18, 12.11], [0.0, 2.35, 13.88], [-6.11, 1.18, 14.51], [0.0, 0.0, 16.57], [0.0, 2.35, 18.64], [-6.11, 1.18, 19.27], [0.0, 2.35, 21.04], [-6.11, 1.17, 21.68], [-0.11, 7.02, 23.77], [-8.07, 2.38, 25.7], [-6.14, 1.34, 26.09], [-2.04, 5.88, 6.79], [-0.0, 4.7, 7.33], [-2.04, 3.53, 9.41], [-2.04, 5.88, 11.48], [0.0, 4.7, 12.11], [-2.04, 5.88, 13.88], [0.0, 4.7, 14.51], [-2.04, 3.53, 16.57], [-2.04, 5.88, 18.64], [0.0, 4.7, 19.27], [-2.04, 5.88, 21.04], [-0.01, 4.71, 21.66], [-2.05, 3.5, 23.7], [-2.01, 5.35, 26.08], [-7.97, 4.6, 26.18], [-7.48, 4.35, 50.88], [-3.54, 3.38, 50.78], [-1.13, 2.39, 49.97], [-1.81, 5.45, 49.57], [-5.95, 2.35, 49.27], [-6.5, 5.54, 48.53], [-4.15, 0.01, 48.43], [-0.18, 0.61, 48.17], [-1.8, 4.15, 46.86], [-6.11, 3.5, 46.53], [-3.68, 2.02, 46.47], [-4.19, 5.58, 45.74], [-0.37, 2.05, 45.34], [-0.88, 5.57, 44.56], [-6.59, 7.01, 44.46], [-2.76, 0.64, 44.18], [-4.23, 4.16, 42.93], [-0.39, 3.48, 42.64], [-6.1, 2.04, 42.54], [-6.61, 5.58, 41.77], [-2.79, 2.05, 41.37], [-3.3, 5.57, 40.6], [-0.86, 7.01, 40.49], [-5.18, 0.64, 40.21], [-6.65, 4.16, 38.96], [-2.81, 3.48, 38.68], [-0.37, 2.04, 38.57], [-0.88, 5.58, 37.8], [-5.21, 2.05, 37.4], [-5.72, 5.57, 36.63], [-3.28, 7.01, 36.52], [-7.6, 0.64, 36.24], [-0.92, 4.16, 35.0], [-5.23, 3.48, 34.71], [-2.8, 2.04, 34.6], [-3.3, 5.58, 33.83], [-7.69, 2.09, 33.4], [-0.07, 5.56, 32.64], [-5.75, 7.02, 32.69], [-1.89, 0.65, 32.26], [-3.5, 4.01, 31.07], [-7.73, 3.49, 30.68], [-5.39, 1.94, 30.64], [-5.83, 5.69, 30.07], [-1.94, 2.3, 29.02], [-2.32, 6.08, 29.72], [-0.05, 7.02, 28.48], [-4.3, 0.52, 28.44]], "largest_force_eV_per_A": 0.012}, "notes_on_the_results": {"warnings": ["In the slab of AgYTe₂, the elements' potentials have shifted from the bulk's by amounts that differ by 0.29 eV, and their mean places its edges.", "The joined cell has rearranged, moving an atom of O in La₂O₂Se by 1.9 Å, and another search could end elsewhere."]}, "run_times": ["structure search with the learned potential PET-MAD and D3 (108 atoms): 180 s on 16 vCPUs (AMD EPYC).", "r²SCAN+rVV10 potentials and edges of a bulk crystal in our DFT code, 2 runs (5 to 8 atoms): 5 to 6 s each on 16 vCPUs (AMD EPYC).", "HSE06 band edges of a bulk crystal in our DFT code, 2 runs (5 to 8 atoms): 7 to 19 s each on 16 vCPUs (AMD EPYC).", "r²SCAN+rVV10 relaxation of a slab in our DFT code, 3 runs (48 to 108 atoms): 37 to 284 s each on 16 vCPUs (AMD EPYC, Intel Xeon).", "r²SCAN+rVV10 single point of a slab in our DFT code, 3 runs (48 to 108 atoms): 38 to 427 s each on 16 vCPUs (AMD EPYC, Intel Xeon)."]}